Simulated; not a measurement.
{"formula": "RbAuPaTe3", "space_group": "Cmcm", "property": "orbital make-up of the electronic states", "method": {"name": "r²SCAN+rVV10, with Löwdin's projections of the states", "program": "our DFT code", "known_error": "In our tests on 61 crystals, our DFT code and VASP agreed within 0.05 eV on a centre and 1 point on a share nine times in ten, but another choice of orbitals often changes a share by 10 to 60% of itself, and typically moves a centre by 0.1 eV, or by 0.3 for an early metal's d and 0.7 for a metal's p."}, "notes": ["Our DFT code projects the states on free atoms' orbitals, made orthogonal by Löwdin's method, and our own script averages over energy, so counts and shares are approximate.", "A shell's centre is the mean energy of the middle 80% of its filled states, over all its element's atoms, and its marks are the means around their 10% and 90% points. Its count includes its share of the bonds, so a formally empty shell has one too.", "Energies are from the valence-band top, and states are counted down to −12 eV, or −17 for Rb 4p, Pa 6d, Te 5s and Te 5p. A shell may have gaps between its marks, so its centre is a mean and needn't be a level. Weight in a distant band can pull a mark far out, and the centre too.", "In reality the 5f states of Pa are much changed by spin–orbit coupling and by correlation, which are left out, so their figures are only a rough guide.", "The shares of the highest filled and the lowest empty state are means over any states that are degenerate with them. Those within 0.3 eV can differ, since a flatter band nearby can outweigh that state.", "The rest of the states lies in shells that aren't named, such as most elements' outer s, or in no orbital, as between the atoms. Most metals' empty p shells aren't projected on, so their neighbours' counts and shares take in part of that weight.", "The d shell of Pa is wide enough to take in part of the neighbours' states, so its weight in the filled states can be too high.", "These states are calculated without spin–orbit coupling, which would split Au 5d, Rb 4p and Te 5p.", "The remaining notes are on the crystal's structure and ground state.", "Few compounds of Pa have been made, so a missing competing phase is likelier than usual.", "A partly filled 5f shell has several states in r²SCAN, and a calculation can end in one that is up to 0.1 eV per atom above the lowest, with another gap and another ranking of the magnetic orders.", "With moments on an open 5f shell, the gap in r²SCAN+rVV10 was typically one to two thirds of HSE06's in our tests, both without spin–orbit coupling, which may narrow them.", "With spin–orbit coupling a gap in r²SCAN+rVV10 is usually too narrow, so it needn't be nearer the real one than the gap without.", "r²SCAN+rVV10 can choose the wrong magnetic order, or give one to a crystal that really has none."], "caution": "The crystal's structure or ground state is in some doubt; see the notes after the results.", "values": {"filled_shells": {"Rb 4p": {"electrons_per_atom": 6.0, "centre_eV": -11.86, "lower_mark_eV": -12.1, "upper_mark_eV": -11.3}, "Au 5d": {"electrons_per_atom": 9.7, "centre_eV": -4.48, "lower_mark_eV": -5.2, "upper_mark_eV": -2.2}, "Pa 6d": {"electrons_per_atom": 2.6, "centre_eV": null, "lower_mark_eV": null, "upper_mark_eV": -1.7}, "Pa 5f": {"electrons_per_atom": 1.9, "centre_eV": -0.7, "lower_mark_eV": -2.7, "upper_mark_eV": 0.0}, "Te 5s": {"electrons_per_atom": 1.7, "centre_eV": -11.29, "lower_mark_eV": -12.1, "upper_mark_eV": -8.8}, "Te 5p": {"electrons_per_atom": 4.5, "centre_eV": -2.76, "lower_mark_eV": -5.0, "upper_mark_eV": -1.2}}, "shares_within_0.3_eV_of_the_valence_band_top_percent": {"Pa 5f": 97, "Te 5p": 2, "Au 5d": 1}, "shares_within_0.3_eV_of_the_conduction_band_bottom_percent": {"Pa 5f": 78, "Pa 6d": 9, "Te 5p": 7, "Au 5d": 1, "Te 5s": 1, "the rest": 4}, "shares_of_the_highest_filled_state_percent": {"Pa 5f": 97, "Te 5p": 2, "Au 5d": 1}, "shares_of_the_lowest_empty_state_percent": {"Pa 5f": 78, "Pa 6d": 14, "Te 5p": 4, "Au 5d": 1, "the rest": 3}}, "structure": {"cell": {"a": 4.435, "b": 15.92, "c": 11.471}, "sites": [["Rb", "4c", 0, 0.2469, 0.25], ["Au", "4c", 0, 0.5367, 0.25], ["Pa", "4a", 0, 0, 0], ["Te", "4c", 0, 0.9285, 0.25], ["Te", "8f", 0, 0.3676, 0.5501]], "relaxed_in": "r²SCAN+rVV10", "starting_structure": "a guess, made by putting other elements into another crystal's structure, and relaxing or resizing it with learned potentials"}, "ground_state": {"method": "r²SCAN+rVV10", "program": "our DFT code", "energy_above_hull_meV_per_atom": 0, "magnetic_order": "antiferromagnetic"}, "notes_on_the_results": {"notes": ["Part of Pa 6d lies far down, among the s bands, which pull its lower mark down to −10.8 eV, and can pull its centre too, which comes out at −3.89 eV, so neither is given as a value.", "The highest energy at which Rb 4p holds most of the states is −11.68 eV, with no empty range between that and the next filled states.", "The remaining notes are on the crystal's structure and ground state.", "The ground state's moments on protactinium are the spins alone, without the orbital moments that spin–orbit coupling brings. The real moments on protactinium, and their order, may be quite different, or they may vanish.", "The ground state's band edges weren't searched for again with spin–orbit coupling, so its gap with that may be too wide."]}, "run_times": {"this_property": ["Our DFT code, r²SCAN+rVV10 single point with density of states (24 atoms, 48 k-points, 245-point k-mesh for the density of states, spin-polarised): 12 min on 16 vCPUs (Intel Xeon)."]}}